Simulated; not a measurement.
{"formula": "Ir3Si7", "space_group": "Im-3m", "property": "Bader charges", "method": {"name": "r²SCAN, with Bader's analysis of the density", "program": "our DFT code", "known_error": "In our tests on over 100 crystals, our DFT code's and VASP's mean charges of an element differed by 0.01 e in the median, and by about 0.3 e at most, in perchlorates, where our DFT code's match a calculation with all the electrons."}, "notes": ["Sites are numbered by element in the order of the structure's list, and are given only where an element's atoms differ by 0.05 e or more.", "A Bader charge is not an oxidation state: in a salt it's usually smaller, and in an alloy it also counts how the atoms share the space.", "Our own script averages the atoms' charges, and gives any maximum of the density on a bond between two like atoms of a non-metal or metalloid to those atoms.", "The values leave out spin–orbit coupling.", "The remaining notes are on the crystal's structure and ground state.", "In an intermetallic compound, boride, carbide or silicide of a transition metal, the gap in r²SCAN can be too wide as well as too narrow."], "values": {"mean_charges_e": {"Ir": -2.15, "Si": 0.92}, "charges_of_unlike_sites_e": {"Si1": 0.75, "Si2": 1.05}, "mean_basin_volumes_Å3": {"Ir": 21.8, "Si": 11.7}}, "structure": {"cell": {"a": 8.39}, "sites": [["Ir", "12e", 0.3385, 0, 0], ["Si", "12d", 0.25, 0, 0.5], ["Si", "16f", 0.1684, 0.1684, 0.1684]], "relaxed_in": "r²SCAN", "starting_structure": "a guess, made by putting other elements into another crystal's structure, and relaxing or resizing it with learned potentials"}, "ground_state": {"method": "r²SCAN", "program": "our DFT code", "energy_above_hull_meV_per_atom": 60, "magnetic_order": "none"}, "run_times": {"this_property": ["Our DFT code, r²SCAN single point with Bader charges (20 atoms, 5×5×5 k-mesh): 69 s on 4 vCPUs (AMD EPYC)."]}}